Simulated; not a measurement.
{"material": "P2/c ScNbO₄(010) on F-43m InSb(110)", "family": "junctions of semiconductors and insulators", "design": {"substrate": "InSb", "film": "ScNbO4", "fit": 1}, "method": "One abrupt interface between two stoichiometric slabs in vacuum, at 0 K, with the film strained to the substrate. Indices are on the axes of each space group's standard setting. Each crystal was relaxed beforehand in r²SCAN+rVV10 in VASP. The learned potential PET-MAD ranked its faces and endings, and with D3 chose the arrangement, and but for magnetic metals and some other magnets set the film's thinning and inner displacements and each slab's far face, which DFT holds as they are. r²SCAN+rVV10 in our DFT code (PAW, 480 eV, dipole correction) relaxed up to 6 Å on each side of the interface, and the same atoms of each slab alone, for up to three pairs of endings. The values are those of the pair with the highest work of separation less the cost of its two cuts, which is the potential's less what the bare slabs gain in DFT. Band edges are those of the unstrained bulk crystals in HSE06, plus any spin–orbit shift from r²SCAN in VASP, lined up by the atoms' potentials in each slab's middle, and followed to the interface along any field there.", "check_against_measurements": {"summary": "The valence offsets were compared with published measurements on 103 pairs, whatever face was measured, and the conduction offsets on 40, many of them derived from measured gaps. They were 0.91 and 0.93 eV off (root mean square). Half of the valence offsets were within 0.38 eV, but 19 missed by over 1 eV, and the worst by 3.9 eV. Sorted afterwards, those with a face that is said to be made neutral by a partly filled plane, or with a warning of a field, did no better than predicting no change, and those with a gap of over 6 eV were about 1.2 eV off. The work and the dipole are unchecked. About a fifth of the library was added after this comparison: most of its magnets, ordered alloys and semimetals, every crystal of over 24 atoms, and those with Pr, Nd or a noble gas.", "properties": {"valence offset": {"bar": "missed, with a mean error in a change of 0.92 eV, against a bar of 0.35 and 1.76 for predicting no change", "least_change_taken_as_resolved": "0.95 eV"}, "conduction offset": {"bar": "missed, with a mean error in a change of 0.70 eV, against a bar of 0.35 and 1.42 for predicting no change", "least_change_taken_as_resolved": "0.95 eV"}}}, "known_limit": "Our DFT code often warns that a k-mesh, which is shifted off Γ, lacks the crystal's symmetry. For 107 bulk crystals with that warning, the HSE06 gaps were within 0.1 eV of VASP's. Its effect on the slabs is untested.", "warnings": ["Nothing tests how far the two crystals would react in time, or whether this interface could be grown. Other faces, endings or oxygen contents can give very different values."], "caution": "Some of these results are doubtful; see the notes after them.", "substrate": {"formula": "InSb", "space_group": "F-43m", "lattice_lengths_A": [6.528, 6.528, 6.528], "face": "(110)", "cells_in_the_ending": 1, "outer_planes_before_relaxing": "InSb, InSb at 2.3 Å", "on_the_relaxed_bare_face": "each element's outermost atom lies at a depth of 0.0 Å for Sb and 0.8 Å for In", "hse06_gap_eV": 0.09, "r2scan_rvv10_gap_without_spin_orbit_coupling_eV": 0.09, "spin_orbit_coupling_included": true, "bare_ionisation_energy_eV": 4.59, "bare_electron_affinity_eV": 4.51}, "film": {"formula": "ScNbO4", "space_group": "P2/c", "lattice_lengths_A": [4.818, 5.673, 5.089], "face": "(010)", "cells_in_the_ending": 1, "outer_planes_before_relaxing": "O₂, Sc at 0.4 Å, Nb at 1.2 Å, O₂ at 1.6 Å", "on_the_relaxed_bare_face": "each element's outermost atom lies at a depth of 0.0 Å for O, 0.6 Å for Sc and 1.2 Å for Nb", "note": "The lattice lengths are the unstrained crystal's, and the bare levels the strained film's.", "hse06_gap_eV": 5.14, "r2scan_rvv10_gap_without_spin_orbit_coupling_eV": 4.0, "spin_orbit_coupling_included": true, "bare_ionisation_energy_eV": 7.74, "bare_electron_affinity_eV": 2.6}, "fit": "4 cells of ScNbO₄(010) on 3 of InSb(110), with [100] along [1-10], in 90.4 Å² and 252 atoms; the film is strained by −3.0% and −5.0% in the plane and +4.8% along its normal", "values": {"valence_offset_eV": -3.1, "conduction_offset_eV": 1.95, "work_of_separation_J_per_m2": 0.3, "shortest_distance_across_A": 2.41, "interface_dipole_eV": 0.05, "alignment": "straddling (type I), with the lower conduction edge in InSb and the higher valence edge in InSb"}, "standard_errors": {}, "definitions": {"valence_offset_eV": "The film's valence edge less the substrate's.", "conduction_offset_eV": "The film's conduction edge less the substrate's.", "work_of_separation_J_per_m2": "The energy to part the interface into two relaxed slabs, with the film still strained.", "shortest_distance_across_A": "The shortest distance between an atom of the substrate and one of the film.", "interface_dipole_eV": "How far joining raises the film's levels against the substrate's, from where a common vacuum level puts them."}, "search": ["the learned potential PET-MAD, with D3's dispersion, relaxed 32 placings, and has a work of separation of 0.29 J/m² for this one", "InSb ends, before relaxing and in one cell of its face, in InSb, InSb at 2.3 Å", "ScNbO₄ ends, before relaxing and in one cell of its face, in O₂, Sc at 0.4 Å, Nb at 1.2 Å, O₂ at 1.6 Å"], "other_endings": [], "bonding": "shortest distance across 2.41 Å (O–In, the film's atom first); contacts within 1.17 times their covalent radii and 0.7 Å of both atoms' shortest: O–In 1.1 per nm² at 2.41 Å, Sc–Sb 3.3 per nm² at 3.05–3.42 Å", "structure": {"cell_A": [[4.616, 0.0, 0.0], [0.0, 19.583, 0.0], [0.0, 0.0, 60.48]], "symbols": "In Sb In Sb In Sb In Sb In Sb In Sb In Sb In Sb In Sb In Sb In Sb In Sb In Sb In Sb In Sb In Sb In Sb In Sb In Sb In Sb In Sb In Sb In Sb In Sb In Sb In Sb In Sb In Sb In Sb In Sb O O Sc Nb O O O O Nb Sc O O O O Sc Nb O O O O Nb Sc O O O O Sc Nb O O O O Nb Sc O O O O Sc Nb O O O O Nb Sc O O O O Sc Nb O O O O Nb Sc O O O O Sc Nb O O O O Nb Sc O O O O Sc Nb O O O O Nb Sc O O O O Sc Nb O O O O Nb Sc O O O O Sc Nb O O O O Nb Sc O O O O Sc Nb O O O O Nb Sc O O O O Sc Nb O O O O Nb Sc O O O O Sc Nb O O O O Nb Sc O O O O Sc Nb O O O O Nb Sc O O O O Sc Nb O O O O Nb Sc O O O O Sc Nb O O O O Nb Sc O O O O Sc Nb O O O O Nb Sc O O", "substrate_atoms": 60, "positions_from_the_learned_potential_A": [[2.3, 3.73, 8.04], [0.0, 5.1, 7.22], [0.01, 19.53, 9.72], [2.31, 1.58, 9.82], [2.31, 3.26, 12.09], [0.0, 4.9, 12.09], [0.0, 0.0, 14.4], [2.31, 1.63, 14.4], [2.31, 3.26, 16.71], [0.0, 4.9, 16.71], [0.0, 0.0, 19.02], [2.31, 1.63, 19.02], [2.31, 3.26, 21.32], [0.0, 4.9, 21.32], [0.0, 0.0, 23.63], [2.31, 1.63, 23.63], [2.32, 3.17, 25.97], [0.01, 4.74, 25.8], [4.54, 0.24, 27.81], [2.23, 1.72, 28.37], [2.3, 10.26, 8.04], [0.0, 11.63, 7.22], [0.01, 6.47, 9.72], [2.31, 8.11, 9.82], [2.31, 9.79, 12.09], [0.0, 11.42, 12.09], [0.0, 6.53, 14.4], [2.31, 8.16, 14.4], [2.31, 9.79, 16.71], [0.0, 11.42, 16.71], [0.0, 6.53, 19.02], [2.31, 8.16, 19.02], [2.31, 9.79, 21.32], [0.0, 11.42, 21.32], [0.0, 6.53, 23.63], [2.31, 8.16, 23.63], [2.31, 9.85, 26.03], [0.01, 11.55, 26.12], [4.6, 6.88, 27.55], [2.28, 8.19, 28.37], [2.3, 16.79, 8.04], [0.0, 18.15, 7.22], [0.01, 13.0, 9.72], [2.31, 14.64, 9.82], [2.31, 16.32, 12.09], [0.0, 17.95, 12.09], [0.0, 13.06, 14.4], [2.31, 14.69, 14.4], [2.31, 16.32, 16.71], [0.0, 17.95, 16.71], [0.0, 13.06, 19.02], [2.31, 14.69, 19.02], [2.31, 16.32, 21.32], [0.0, 17.95, 21.32], [0.0, 13.06, 23.63], [2.31, 14.69, 23.63], [2.32, 16.27, 25.91], [0.01, 17.88, 25.84], [4.61, 13.51, 28.35], [2.33, 15.12, 28.41], [4.13, 15.49, 53.25], [1.71, 17.37, 53.26], [2.92, 18.87, 52.68], [0.62, 16.43, 52.1], [4.17, 17.95, 51.52], [1.69, 0.22, 51.52], [1.67, 17.34, 50.36], [4.19, 15.52, 50.35], [0.62, 18.88, 49.84], [2.93, 16.43, 49.05], [1.82, 0.06, 48.64], [4.04, 18.1, 48.64], [4.04, 15.66, 47.31], [1.82, 17.19, 47.31], [2.93, 18.88, 46.94], [0.62, 16.43, 46.1], [4.19, 17.99, 45.62], [1.67, 0.18, 45.62], [1.67, 17.32, 44.42], [4.19, 15.54, 44.42], [0.62, 18.88, 43.94], [2.93, 16.43, 43.1], [1.82, 0.06, 42.72], [4.04, 18.11, 42.72], [4.04, 15.66, 41.37], [1.82, 17.19, 41.37], [2.93, 18.88, 40.99], [0.62, 16.43, 40.15], [4.19, 17.99, 39.67], [1.67, 0.18, 39.67], [1.67, 17.32, 38.47], [4.19, 15.54, 38.47], [0.62, 18.88, 37.99], [2.93, 16.43, 37.15], [1.82, 0.06, 36.78], [4.04, 18.11, 36.77], [4.01, 15.67, 35.42], [1.81, 17.2, 35.43], [2.93, 18.89, 35.05], [0.62, 16.44, 34.23], [4.17, 17.97, 33.71], [1.66, 0.18, 33.75], [1.68, 17.29, 32.53], [4.15, 15.51, 32.49], [0.61, 18.87, 32.01], [2.92, 16.47, 31.27], [1.8, 0.14, 30.9], [4.17, 17.97, 30.76], [4.13, 10.59, 53.25], [1.71, 12.48, 53.26], [2.92, 13.98, 52.68], [0.62, 11.53, 52.1], [4.17, 13.05, 51.52], [1.69, 14.91, 51.52], [1.67, 12.44, 50.36], [4.19, 10.62, 50.35], [0.62, 13.98, 49.84], [2.93, 11.53, 49.05], [1.82, 14.75, 48.64], [4.04, 13.21, 48.64], [4.04, 10.77, 47.31], [1.82, 12.3, 47.31], [2.93, 13.98, 46.94], [0.62, 11.53, 46.1], [4.19, 13.09, 45.62], [1.67, 14.87, 45.62], [1.67, 12.42, 44.42], [4.19, 10.65, 44.42], [0.62, 13.98, 43.94], [2.93, 11.53, 43.1], [1.82, 14.74, 42.72], [4.04, 13.22, 42.72], [4.04, 10.77, 41.37], [1.82, 12.3, 41.37], [2.93, 13.98, 40.99], [0.62, 11.53, 40.15], [4.19, 13.09, 39.67], [1.67, 14.87, 39.67], [1.67, 12.42, 38.47], [4.19, 10.65, 38.47], [0.62, 13.98, 37.99], [2.93, 11.53, 37.15], [1.82, 14.74, 36.78], [4.04, 13.22, 36.77], [4.02, 10.77, 35.46], [1.8, 12.32, 35.47], [2.92, 13.99, 35.07], [0.62, 11.52, 34.28], [4.12, 13.04, 33.69], [1.59, 14.84, 33.78], [1.67, 12.43, 32.63], [4.17, 10.6, 32.6], [0.57, 13.95, 32.07], [2.96, 11.58, 31.47], [1.85, 14.73, 31.06], [4.28, 12.97, 30.64], [4.13, 5.7, 53.25], [1.71, 7.58, 53.26], [2.92, 9.08, 52.68], [0.62, 6.64, 52.1], [4.17, 8.16, 51.52], [1.69, 10.01, 51.52], [1.67, 7.55, 50.36], [4.19, 5.73, 50.35], [0.62, 9.08, 49.84], [2.93, 6.64, 49.05], [1.82, 9.86, 48.64], [4.04, 8.31, 48.64], [4.04, 5.87, 47.31], [1.82, 7.4, 47.31], [2.93, 9.08, 46.94], [0.62, 6.64, 46.1], [4.19, 8.2, 45.62], [1.67, 9.97, 45.62], [1.67, 7.52, 44.42], [4.19, 5.75, 44.42], [0.62, 9.08, 43.94], [2.93, 6.64, 43.1], [1.82, 9.85, 42.72], [4.04, 8.32, 42.72], [4.04, 5.87, 41.37], [1.82, 7.4, 41.37], [2.93, 9.08, 40.99], [0.62, 6.64, 40.15], [4.19, 8.2, 39.67], [1.67, 9.97, 39.67], [1.67, 7.52, 38.47], [4.19, 5.75, 38.47], [0.62, 9.08, 37.99], [2.93, 6.64, 37.15], [1.82, 9.85, 36.78], [4.04, 8.32, 36.77], [4.05, 5.87, 35.44], [1.83, 7.4, 35.44], [2.95, 9.06, 35.07], [0.63, 6.63, 34.24], [4.24, 8.21, 33.74], [1.68, 10.0, 33.79], [1.76, 7.59, 32.57], [4.19, 5.76, 32.54], [0.67, 9.1, 32.03], [2.95, 6.68, 31.33], [1.75, 10.12, 30.89], [4.23, 8.18, 30.85], [4.13, 0.8, 53.25], [1.71, 2.68, 53.26], [2.92, 4.19, 52.68], [0.62, 1.74, 52.1], [4.17, 3.26, 51.52], [1.69, 5.12, 51.52], [1.67, 2.65, 50.36], [4.19, 0.83, 50.35], [0.62, 4.19, 49.84], [2.93, 1.74, 49.05], [1.82, 4.96, 48.64], [4.04, 3.42, 48.64], [4.04, 0.98, 47.31], [1.82, 2.5, 47.31], [2.93, 4.19, 46.94], [0.62, 1.74, 46.1], [4.19, 3.3, 45.62], [1.67, 5.08, 45.62], [1.67, 2.63, 44.42], [4.19, 0.86, 44.42], [0.62, 4.19, 43.94], [2.93, 1.74, 43.1], [1.82, 4.95, 42.72], [4.04, 3.43, 42.72], [4.04, 0.98, 41.37], [1.82, 2.5, 41.37], [2.93, 4.19, 40.99], [0.62, 1.74, 40.15], [4.19, 3.3, 39.67], [1.67, 5.08, 39.67], [1.67, 2.63, 38.47], [4.19, 0.86, 38.47], [0.62, 4.19, 37.99], [2.93, 1.74, 37.15], [1.82, 4.95, 36.78], [4.04, 3.43, 36.77], [4.04, 0.98, 35.43], [1.83, 2.5, 35.43], [2.94, 4.18, 35.05], [0.62, 1.75, 34.22], [4.2, 3.31, 33.73], [1.69, 5.1, 33.73], [1.7, 2.67, 32.55], [4.18, 0.84, 32.53], [0.65, 4.22, 31.98], [2.94, 1.79, 31.34], [1.74, 5.16, 30.81], [4.17, 3.31, 30.83]], "relaxed_positions_A": [[2.3, 3.73, 8.04], [0.0, 5.1, 7.22], [0.01, 19.53, 9.72], [2.31, 1.58, 9.82], [2.31, 3.26, 12.09], [0.0, 4.9, 12.09], [0.0, 0.0, 14.4], [2.31, 1.63, 14.4], [2.31, 3.26, 16.71], [0.0, 4.9, 16.71], [0.0, 0.0, 19.02], [2.31, 1.63, 19.02], [2.31, 3.26, 21.32], [0.0, 4.9, 21.32], [0.0, 0.0, 23.63], [2.31, 1.63, 23.63], [2.34, 3.17, 25.97], [0.02, 4.75, 25.83], [4.52, 0.24, 27.85], [2.21, 1.74, 28.38], [2.3, 10.26, 8.04], [0.0, 11.63, 7.22], [0.01, 6.47, 9.72], [2.31, 8.11, 9.82], [2.31, 9.79, 12.09], [0.0, 11.42, 12.09], [0.0, 6.53, 14.4], [2.31, 8.16, 14.4], [2.31, 9.79, 16.71], [0.0, 11.42, 16.71], [0.0, 6.53, 19.02], [2.31, 8.16, 19.02], [2.31, 9.79, 21.32], [0.0, 11.42, 21.32], [0.0, 6.53, 23.63], [2.31, 8.16, 23.63], [2.32, 9.86, 26.01], [0.01, 11.56, 26.14], [4.59, 6.91, 27.55], [2.27, 8.23, 28.37], [2.3, 16.79, 8.04], [0.0, 18.15, 7.22], [0.01, 13.0, 9.72], [2.31, 14.64, 9.82], [2.31, 16.32, 12.09], [0.0, 17.95, 12.09], [0.0, 13.06, 14.4], [2.31, 14.69, 14.4], [2.31, 16.32, 16.71], [0.0, 17.95, 16.71], [0.0, 13.06, 19.02], [2.31, 14.69, 19.02], [2.31, 16.32, 21.32], [0.0, 17.95, 21.32], [0.0, 13.06, 23.63], [2.31, 14.69, 23.63], [2.3, 16.29, 25.89], [-0.01, 17.89, 25.86], [4.62, 13.55, 28.34], [2.33, 15.18, 28.42], [4.13, 15.49, 53.28], [1.7, 17.38, 53.29], [2.92, 18.88, 52.71], [0.61, 16.43, 52.13], [4.16, 17.95, 51.54], [1.68, 0.23, 51.55], [1.66, 17.35, 50.38], [4.18, 15.52, 50.38], [0.61, 18.88, 49.86], [2.92, 16.43, 49.07], [1.82, 0.07, 48.67], [4.03, 18.11, 48.66], [4.04, 15.67, 47.34], [1.81, 17.2, 47.34], [2.92, 18.88, 46.97], [0.61, 16.43, 46.12], [4.18, 18.0, 45.65], [1.66, 0.18, 45.65], [1.66, 17.32, 44.44], [4.19, 15.55, 44.44], [0.61, 18.88, 43.97], [2.92, 16.43, 43.12], [1.81, 0.06, 42.75], [4.04, 18.12, 42.75], [4.04, 15.67, 41.4], [1.81, 17.2, 41.4], [2.92, 18.88, 41.02], [0.61, 16.43, 40.18], [4.18, 18.0, 39.7], [1.66, 0.18, 39.7], [1.66, 17.32, 38.5], [4.19, 15.55, 38.5], [0.61, 18.88, 38.02], [2.92, 16.43, 37.18], [1.81, 0.06, 36.81], [4.04, 18.12, 36.8], [4.01, 15.68, 35.44], [1.8, 17.21, 35.45], [2.93, 18.89, 35.07], [0.62, 16.45, 34.24], [4.18, 17.99, 33.74], [1.66, 0.18, 33.77], [1.69, 17.29, 32.55], [4.16, 15.53, 32.49], [0.62, 18.87, 32.03], [2.93, 16.48, 31.26], [1.82, 0.12, 30.94], [4.19, 17.98, 30.77], [4.13, 10.6, 53.28], [1.7, 12.48, 53.29], [2.92, 13.98, 52.71], [0.61, 11.54, 52.13], [4.16, 13.06, 51.54], [1.68, 14.91, 51.55], [1.66, 12.45, 50.38], [4.18, 10.63, 50.38], [0.61, 13.99, 49.86], [2.92, 11.54, 49.07], [1.82, 14.76, 48.67], [4.03, 13.21, 48.66], [4.04, 10.77, 47.34], [1.81, 12.3, 47.34], [2.92, 13.99, 46.97], [0.61, 11.54, 46.12], [4.18, 13.1, 45.65], [1.66, 14.87, 45.65], [1.66, 12.42, 44.44], [4.19, 10.65, 44.44], [0.61, 13.98, 43.97], [2.92, 11.54, 43.12], [1.81, 14.75, 42.75], [4.04, 13.22, 42.75], [4.04, 10.77, 41.4], [1.81, 12.3, 41.4], [2.92, 13.99, 41.02], [0.61, 11.54, 40.18], [4.18, 13.1, 39.7], [1.66, 14.87, 39.7], [1.66, 12.42, 38.5], [4.19, 10.65, 38.5], [0.61, 13.98, 38.02], [2.92, 11.54, 37.18], [1.81, 14.75, 36.81], [4.04, 13.22, 36.8], [4.01, 10.77, 35.48], [1.79, 12.33, 35.49], [2.91, 13.99, 35.08], [0.61, 11.53, 34.29], [4.12, 13.06, 33.72], [1.59, 14.84, 33.81], [1.67, 12.42, 32.65], [4.16, 10.62, 32.62], [0.58, 13.95, 32.09], [2.96, 11.6, 31.46], [1.89, 14.71, 31.09], [4.29, 12.99, 30.66], [4.13, 5.7, 53.28], [1.7, 7.59, 53.29], [2.92, 9.09, 52.71], [0.61, 6.64, 52.13], [4.16, 8.16, 51.54], [1.68, 10.02, 51.55], [1.66, 7.55, 50.38], [4.18, 5.73, 50.38], [0.61, 9.09, 49.86], [2.92, 6.64, 49.07], [1.82, 9.86, 48.67], [4.03, 8.32, 48.66], [4.04, 5.88, 47.34], [1.81, 7.4, 47.34], [2.92, 9.09, 46.97], [0.61, 6.64, 46.12], [4.18, 8.2, 45.65], [1.66, 9.98, 45.65], [1.66, 7.53, 44.44], [4.19, 5.76, 44.44], [0.61, 9.09, 43.97], [2.92, 6.64, 43.12], [1.81, 9.85, 42.75], [4.04, 8.33, 42.75], [4.04, 5.88, 41.4], [1.81, 7.4, 41.4], [2.92, 9.09, 41.02], [0.61, 6.64, 40.18], [4.18, 8.2, 39.7], [1.66, 9.98, 39.7], [1.66, 7.53, 38.5], [4.19, 5.76, 38.5], [0.61, 9.09, 38.02], [2.92, 6.64, 37.18], [1.81, 9.85, 36.81], [4.04, 8.33, 36.8], [4.04, 5.88, 35.46], [1.82, 7.41, 35.47], [2.94, 9.07, 35.08], [0.62, 6.64, 34.25], [4.23, 8.21, 33.77], [1.66, 10.0, 33.82], [1.76, 7.6, 32.6], [4.19, 5.78, 32.55], [0.67, 9.12, 32.06], [2.94, 6.69, 31.34], [1.75, 10.12, 30.93], [4.24, 8.19, 30.88], [4.13, 0.81, 53.28], [1.7, 2.69, 53.29], [2.92, 4.19, 52.71], [0.61, 1.74, 52.13], [4.16, 3.27, 51.54], [1.68, 5.12, 51.55], [1.66, 2.66, 50.38], [4.18, 0.84, 50.38], [0.61, 4.19, 49.86], [2.92, 1.75, 49.07], [1.82, 4.96, 48.67], [4.03, 3.42, 48.66], [4.04, 0.98, 47.34], [1.81, 2.51, 47.34], [2.92, 4.19, 46.97], [0.61, 1.75, 46.12], [4.18, 3.31, 45.65], [1.66, 5.08, 45.65], [1.66, 2.63, 44.44], [4.19, 0.86, 44.44], [0.61, 4.19, 43.97], [2.92, 1.75, 43.12], [1.81, 4.96, 42.75], [4.04, 3.43, 42.75], [4.04, 0.98, 41.4], [1.81, 2.51, 41.4], [2.92, 4.19, 41.02], [0.61, 1.75, 40.18], [4.18, 3.31, 39.7], [1.66, 5.08, 39.7], [1.66, 2.63, 38.5], [4.19, 0.86, 38.5], [0.61, 4.19, 38.02], [2.92, 1.75, 37.18], [1.81, 4.96, 36.81], [4.04, 3.43, 36.8], [4.04, 0.99, 35.45], [1.82, 2.51, 35.45], [2.93, 4.19, 35.07], [0.62, 1.75, 34.23], [4.2, 3.32, 33.76], [1.68, 5.11, 33.76], [1.71, 2.68, 32.57], [4.19, 0.85, 32.53], [0.66, 4.23, 32.01], [2.94, 1.8, 31.34], [1.75, 5.15, 30.84], [4.16, 3.33, 30.86]], "largest_force_eV_per_A": 0.054}, "notes_on_the_results": {"warnings": ["r²SCAN inverts InSb's bands, at least with spin–orbit coupling, so its shifts are those of its p and s levels at Γ, which were told apart once beforehand. Its edges are less sure for that.", "In the slab of ScNbO₄, the elements' potentials have shifted from the bulk's by amounts that differ by 0.43 eV, and their mean places its edges."]}, "run_times": ["structure search with the learned potential PET-MAD and D3 (252 atoms): 707 s on 16 vCPUs (AMD EPYC).", "r²SCAN+rVV10 potentials and edges of a bulk crystal in our DFT code, 2 runs (2 to 12 atoms): 5 s each on 16 vCPUs (AMD EPYC).", "HSE06 band edges of a bulk crystal in our DFT code, 2 runs (2 to 12 atoms): 6 to 7 s each on 16 vCPUs (AMD EPYC).", "r²SCAN+rVV10 relaxation of a slab in our DFT code (252 atoms): 1,234 s on 60 vCPUs (Intel Xeon).", "r²SCAN+rVV10 single point of a slab in our DFT code (252 atoms): 514 s on 60 vCPUs (Intel Xeon).", "r²SCAN+rVV10 relaxation of a slab in our DFT code, 2 runs (60 to 192 atoms): 118 to 248 s each on 16 vCPUs (AMD EPYC).", "r²SCAN+rVV10 single point of a slab in our DFT code, 2 runs (60 to 192 atoms): 58 to 247 s each on 16 vCPUs (AMD EPYC, Intel Xeon)."]}